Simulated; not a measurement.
{"formula": "YIr3Si2", "space_group": "Imma", "property": "Bader charges", "method": {"name": "r²SCAN, with Bader's analysis of the density", "program": "our DFT code", "known_error": "In our tests on over 100 crystals, our DFT code's and VASP's mean charges of an element differed by 0.01 e in the median, and by about 0.3 e at most, in perchlorates, where our DFT code's match a calculation with all the electrons."}, "notes": ["Sites are numbered by element in the order of the structure's list, and are given only where an element's atoms differ by 0.05 e or more.", "A Bader charge is not an oxidation state: in a salt it's usually smaller, and in an alloy it also counts how the atoms share the space.", "Our own script averages the atoms' charges, and gives any maximum of the density on a bond between two like atoms of a non-metal or metalloid to those atoms.", "Electrons between the atoms, as in an electride, count as an atom's unless the density has a maximum there.", "The values leave out spin–orbit coupling."], "structure": {"cell": {"a": 7.168, "b": 9.634, "c": 5.549}, "sites": [["Y", "4e", 0, 0.25, 0.713], ["Ir", "4c", 0.25, 0.25, 0.25], ["Ir", "8f", 0.2824, 0, 0], ["Si", "8h", 0, 0.0788, 0.1975]], "relaxed_in": "r²SCAN", "starting_structure": "a guess, made by putting other elements into another crystal's structure, and relaxing or resizing it with learned potentials"}, "values": {"mean_charges_e": {"Y": 1.86, "Ir": -1.39, "Si": 1.15}, "charges_of_unlike_sites_e": {"Ir1": -1.27, "Ir2": -1.45}, "mean_basin_volumes_Å3": {"Y": 14.6, "Ir": 20.8, "Si": 9.4}}, "ground_state": {"method": "r²SCAN", "program": "our DFT code", "energy_above_hull_meV_per_atom": 31, "magnetic_order": "none"}, "run_times": {"this_property": ["Our DFT code, r²SCAN single point with Bader charges (12 atoms, 576 k-points): 22 s on 16 vCPUs (AMD EPYC)."]}}